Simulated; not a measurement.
{"property": "the segregation of a surface solute to a step, and its effect on the step's energy", "crystal": "bcc Mo", "terrace": "(110)", "step": "the step along [1-11]", "guest": "Mg", "series": ["Solutes at the step along [1-11] on Mo(110), by the guest", "Mg as a solute at steps, by the surface and its step"], "method": "Plane-wave PAW DFT in VASP 6.6.1, in r²SCAN+rVV10, PBEsol and RPBE, with the datasets Mg and Mo_pv (made for PBE), a cutoff of 400 eV and 0.3 eV of first-order Methfessel–Paxton smearing, from which the energies are extrapolated to none. In rVV10, b is 11.95. PBEsol relaxed the atoms, keeping their symmetry, until no force passed 0.019 eV/Å, with rough real-space projectors and 8 k-points in the whole zone. Each method's energy is a single point on that structure, stretched to the method's own bulk lattice, on 18 k-points in PBEsol and as dense a mesh in the others. The runs have no spin. There is no spin–orbit, zero-point or thermal term. No reconstruction was tried, though some real faces and edges have one. The slab is a (5 4 -1) vicinal face of 69 atoms, about 5 layers thick with its lowest 33 atoms held, whose terraces are 11.5 Å wide. It has one guest in each 8.1 Å along the steps. All sites share that cell and k-mesh, and the single points have a dipole correction.", "definitions": "The guest took the place of one Mo atom in the top layer: in the terrace's middle, in the step's edge, or in its foot, which is the lower terrace's first bare row. It was also added against the step, where the next row would begin, and in each sort of hollow in the terrace's middle. Those slabs have one more Mo atom, which is counted at the bulk metal's energy, as if it came from a kink. Deeper sites, kinks and pairs of guests weren't tried, and any of them may lie lower. The binding is the lowest energy in the terrace's middle less the lowest at the step, so a positive one means that the guest gathers at steps. The ratio of occupancies is the Boltzmann factor of that alone, for dilute guests in equilibrium. The change in the step's energy is for moving one guest from the terraces to each 8.1 Å of step. Distances are PBEsol's, with the edge and the terrace's plane taken at the unrelaxed sites, and neighbours' coordinates are along the step, across it towards the lower terrace, and up from the terrace. A change in the work function is from the clean slab's, is converged only to about 0.04 eV, and is left out where a run's density hadn't settled enough for that.", "known_errors": "This method missed our check against 30 observations of whether a guest gathers at steps, which asked it to beat always guessing steps. The sign of r²SCAN+rVV10's binding was right in 27 of the 29 that it was run on, and PBEsol's and RPBE's in 28 of 30, exactly as many as by that guess. Every wrong sign was that of a binding within about 0.06 eV of zero, and r²SCAN+rVV10's for Fe in Pt compared unlike magnetic states. The test is weak: only two of the observed guests stay on terraces, several were seen as rows and not as single atoms, and it doesn't test the binding's size. Those counts are for our usual k-mesh. On a denser one, r²SCAN+rVV10's binding of S on Cu(100) goes from just under zero to 0.02 eV, which makes that sign wrong too. The cell's size is the largest numerical error that we found. In PBEsol tests of guests on Cu, Mo and Ru, terraces about 1.5 times as wide moved the binding by 0.01 to 0.12 eV, which is 5 to 40% of those over 0.1 eV. From five to seven layers, that of Cu in Mo ranged from 0.30 to 0.35 eV. From five to eight, that of In in Cu fell from 0.13 to 0.09 eV, though on a denser k-mesh only from 0.11 to 0.10. Denser meshes moved four guests' bindings by at most 0.02 eV (17%), but that of S on a thinner slab of Cu(100) from 0.03 to 0.06 eV. For 40 guests on Cu and Ag that we chose for their sensitivity to the mesh, one 1.4 times as dense each way as our usual one moved the bindings by a median of 0.03 eV and by at most 0.05 eV, and those over 0.1 eV by 4 to 30%. On Al, a mesh 1.7 times as dense each way as our usual one moved them by up to 0.05 eV, which took that of Ag from 0.25 to 0.20 eV (20%). Relaxing in each method moved those of In and O on Cu, which have no spin, by under 0.01 eV (5%). In r²SCAN+rVV10 it lowered that of Mo in Cu, whose moment differs between methods, by 0.03 eV (19%). Randomly moved starts found no lower site in four cases.", "binding_to_the_step_eV": {"r²SCAN+rVV10": 0.49, "PBEsol": 0.49, "RPBE": 0.36}, "agreement": "The methods agree on its sign, and their range is 30% of their mean.", "energies_relative_to_that_in_the_terrace_eV": {"in the edge": {"r²SCAN+rVV10": -0.27, "PBEsol": -0.27, "RPBE": -0.19}, "in the foot": {"r²SCAN+rVV10": 0.97, "PBEsol": 0.96, "RPBE": 0.86}, "added against the step": {"r²SCAN+rVV10": -0.49, "PBEsol": -0.49, "RPBE": -0.36}, "added on the terrace": {"r²SCAN+rVV10": 0.16, "PBEsol": 0.14, "RPBE": 0.23}}, "lowest_at_the_step": {"r²SCAN+rVV10": "added against the step", "PBEsol": "added against the step", "RPBE": "added against the step"}, "check_of_the_k_mesh": "On the relaxations' mesh, which is about 1.5 times as coarse each way, PBEsol's binding changes by +56 meV (11%), and its energies relative to the terrace by up to 56 meV. The values' own mesh usually errs by much less.", "log10_of_the_ratio_of_the_best_step_site's_occupancy_to_the_best_terrace_site's": {"25 °C": {"r²SCAN+rVV10": 8.3, "PBEsol": 8.2, "RPBE": 6.1}, "200 °C": {"r²SCAN+rVV10": 5.3, "PBEsol": 5.2, "RPBE": 3.8}, "400 °C": {"r²SCAN+rVV10": 3.7, "PBEsol": 3.6, "RPBE": 2.7}}, "change_in_the_step's_energy_at_this_coverage_meV_per_ang": {"r²SCAN+rVV10": -60, "PBEsol": -60, "RPBE": -43}, "clean_step_energy_from_thicker_slabs_meV_per_ang": {"r²SCAN+rVV10": 179, "PBEsol": 168, "RPBE": 142}, "sites": [{"site": 1, "place": "in the terrace", "nearest_atoms": "6 Mo of the terrace at 2.85 to 3.16 Å and 4 Mo beneath the surface at 3.06 to 3.40 Å", "above_the_terrace's_plane_ang": 0.42, "energy_relative_to_that_in_the_terrace_eV": {"r²SCAN+rVV10": 0.0, "PBEsol": 0.0, "RPBE": 0.0}, "neighbours_from_the_guest_ang": ["Mo 0.99 2.62 -0.54", "Mo -2.81 -0.04 -0.51", "Mo 2.81 0.04 -0.52", "Mo -0.92 -2.66 -0.52", "Mo -0.90 1.27 -2.63", "Mo 0.90 -1.28 -2.63", "Mo -1.78 2.49 -0.55", "Mo 1.82 -2.54 -0.52", "Mo -1.78 -1.27 -2.60", "Mo 1.79 1.26 -2.61"]}, {"site": 2, "place": "in the edge", "nearest_atoms": "2 Mo of the edge at 2.83 to 2.88 Å, 2 Mo of the foot at 2.89 to 3.17 Å, 2 Mo beneath the surface at 2.91 to 3.32 Å and 2 Mo of the terrace at 2.93 to 3.18 Å", "beyond_the_edge_ang": 0.1, "above_the_edge_ang": 0.2, "energy_relative_to_that_in_the_terrace_eV": {"r²SCAN+rVV10": -0.27, "PBEsol": -0.27, "RPBE": -0.19}, "neighbours_from_the_guest_ang": ["Mo 2.80 -0.20 -0.40", "Mo -2.84 -0.24 -0.40", "Mo -0.98 1.22 -2.43", "Mo 0.84 -1.37 -2.42", "Mo -0.99 -2.74 -0.31", "Mo 1.74 1.17 -2.37", "Mo 1.76 -2.63 -0.33", "Mo -1.85 -1.35 -2.40"]}, {"site": 3, "place": "in the foot", "nearest_atoms": "2 Mo of the edge at 2.77 to 2.99 Å, 2 Mo of the foot at 2.77 to 2.81 Å, 2 Mo of the terrace at 2.77 to 3.01 Å and 6 Mo beneath the surface at 2.84 to 3.31 Å", "beyond_the_edge_ang": 1.44, "above_the_edge_ang": -1.98, "energy_relative_to_that_in_the_terrace_eV": {"r²SCAN+rVV10": 0.97, "PBEsol": 0.96, "RPBE": 0.86}, "change_in_the_work_function_eV": {"PBEsol": 0.01}, "neighbours_from_the_guest_ang": ["Mo 1.02 -1.72 1.92", "Mo 1.03 2.55 -0.34", "Mo -2.76 -0.13 -0.22", "Mo 2.80 -0.13 -0.19", "Mo -0.89 1.15 -2.44", "Mo -0.89 -2.69 -0.24", "Mo 0.92 -1.41 -2.45", "Mo -1.79 -1.58 1.80", "Mo -1.76 2.42 -0.34", "Mo 1.81 1.13 -2.41", "Mo 1.80 -2.68 -0.25", "Mo -1.78 -1.39 -2.42"]}, {"site": 4, "place": "added against the step", "nearest_atoms": "2 Mo of the foot at 2.78 to 3.15 Å, 2 Mo of the terrace at 2.85 to 3.19 Å and 2 Mo of the edge at 2.90 to 3.20 Å", "beyond_the_edge_ang": 2.61, "above_the_edge_ang": 0.08, "energy_relative_to_that_in_the_terrace_eV": {"r²SCAN+rVV10": -0.49, "PBEsol": -0.49, "RPBE": -0.36}, "neighbours_from_the_guest_ang": ["Mo 0.89 -1.31 -2.28", "Mo -0.93 1.26 -2.39", "Mo -0.94 -2.74 -0.22", "Mo -1.84 -1.28 -2.21", "Mo 1.78 1.23 -2.35", "Mo 1.75 -2.67 -0.24"]}, {"site": 5, "place": "added on the terrace", "nearest_atoms": "4 Mo of the terrace at 2.77 to 3.15 Å", "above_the_terrace's_plane_ang": 2.16, "energy_relative_to_that_in_the_terrace_eV": {"r²SCAN+rVV10": 0.16, "PBEsol": 0.14, "RPBE": 0.23}, "change_in_the_work_function_eV": {"PBEsol": -0.55}, "neighbours_from_the_guest_ang": ["Mo -0.97 1.26 -2.27", "Mo 0.90 -1.32 -2.27", "Mo 1.77 1.26 -2.22", "Mo -1.83 -1.30 -2.21"]}], "clean_slab_in_PBEsol": {"work_function_eV": 4.45, "atom_of_the_terrace": {"neighbours_within_3.3_ang": 10, "filled_d_states'_centre_relative_to_the_Fermi_level_eV": -2.32}, "atom_of_the_foot": {"neighbours_within_3.3_ang": 12, "filled_d_states'_centre_relative_to_the_Fermi_level_eV": -2.53}, "atom_of_the_edge": {"neighbours_within_3.3_ang": 8, "filled_d_states'_centre_relative_to_the_Fermi_level_eV": -2.2}}, "bulk_lattices_ang": {"r²SCAN+rVV10": {"a": 3.149}, "PBEsol": {"a": 3.128}, "RPBE": {"a": 3.174}}, "run_times": ["r²SCAN+rVV10 fit of a bulk lattice, in VASP (1 atoms): 108 s on 16 vCPUs (AMD EPYC).", "PBEsol fit of a bulk lattice, in VASP (1 atoms): 34 s on 16 vCPUs (AMD EPYC).", "RPBE fit of a bulk lattice, in VASP (1 atoms): 27 s on 16 vCPUs (Intel Xeon).", "PBEsol relaxation of a slab, in VASP (23 atoms): 602 s on 16 vCPUs (AMD EPYC).", "PBEsol relaxation of a slab, in VASP, 5 runs (69 to 70 atoms): 725 to 2,131 s each on 32 vCPUs (AMD EPYC, Intel Xeon).", "PBEsol single point of a slab, in VASP, 7 runs (69 to 70 atoms): 595 to 1,593 s each on 32 vCPUs (AMD EPYC).", "r²SCAN+rVV10 single point of a slab, in VASP, 5 runs (69 to 70 atoms): 1,499 to 2,056 s each on 32 vCPUs (AMD EPYC, Intel Xeon).", "RPBE single point of a slab, in VASP, 5 runs (69 to 70 atoms): 842 to 1,359 s each on 32 vCPUs (AMD EPYC, Intel Xeon)."]}